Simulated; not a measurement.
{"property": "how strain changes a point defect's energies", "host": "bixbyite Y2O3", "formula": "Y2O3", "defect": "Ge on a site of Y paired with an interstitial H", "symbol": "Ge_Y–H_i", "method": "Plane-wave PAW DFT, in a supercell of 160 sites with one k-point away from Γ, Gaussian smearing of 0.01 eV and no symmetry, at 0 K and without vibrations, dispersion or spin–orbit coupling. Each charge starts from its own lowest site, structure and spin, which a search of many sites, rebonded shapes and random moves had found in r²SCAN and HSE06, without strain and with an older build. HSE06 relaxed the atoms to 0.005 eV/Å without strain, and to 0.01 at each strain of the series. DD-r²SCAN and r²SCAN each moved the atoms again, without strain. Each method has its own lattice and elastic constants, and its cutoff's middle is 510 eV in HSE06, 570 eV in DD-r²SCAN and 570 eV in r²SCAN. DD-r²SCAN is a dielectric-dependent global hybrid on r²SCAN, whose 26.7% of exact exchange is the inverse of r²SCAN's optical permittivity. Each relaxed cell was searched for lower electronic states. A strained one starts from the unstrained structure and magnetic order, so another form may come lower under strain. Dipoles come from the stress less the perfect supercell's, averaged over the defect's own symmetry. Charged formation energies have Kumagai and Oba's correction, with r²SCAN's static permittivity and its slope in the strain. Their dipoles take the band edge's own slope, in place of the program's estimated offset.", "known_error": "Against measurements, and as a share of their mean size, HSE06 missed the volumes of 12 dopants in Si, Ge, GaAs and diamond by 20% on average, the pressure shifts of 16 levels in Si, Ge, GaAs and InP by 19%, and the traceless dipoles of 6 defects in Si and diamond by 26%, with every clear sign right. Most of those levels' shifts are largely the band's own. No other host was checked, and so no oxide or nitride.", "definitions": "Strain and stress are positive in tension. The conventional cell's a lies along x and its b in the plane of x and y, and tensors are listed as xx, yy, zz, yz, xz and xy. The elastic dipole is minus the formation energy's slope in the strain, with the atoms' chemical potentials fixed. The relaxation volume is that energy's slope in the pressure, where 1 Å³ is 6.24 meV/GPa. It's the crystal's change of volume at a fixed number of sites. An atom's listed neighbours are only its nearest, and may leave out bonds that are over about a tenth longer. A charged defect's values depend on where its electrons go, and have the Fermi level tied to the valence band's top unless they name the conduction band. Where a strain splits either edge, dipoles and slopes take its mean, while the series takes the highest valence state and the lowest conduction one. Under biaxial strain the crystal is a film on the named plane with a free face, and under uniaxial stress a bar along the named direction with free sides, both by linear elasticity. Slopes are for the printed orientation under each equivalent plane or direction. The series takes at each sign the one that lowers the energy most, as if the defect could turn. Each charge is oriented and turned by itself, so the difference of two charges' printed slopes needn't be a level's. The values hold only for the printed form and its copies under the host's symmetry. Any form on an unlike site or along an unlike bond wasn't strained, though it can lie close in energy and have slopes of the other sign.", "notes": ["At the charge -2: In the search this pair lay above its separated parts at every Fermi level, so it isn't bound, and would last only while they can't move.", "By the search it can also take the charge -4, at which it wasn't strained."], "host_crystal": {"space_group": "Ia-3", "a_b_c_Å": {"HSE06": [10.587, 10.587, 10.587], "DD-r²SCAN": [10.566, 10.566, 10.566], "r²SCAN": [10.609, 10.609, 10.609]}, "volume_per_atom_Å3": {"HSE06": 14.83, "DD-r²SCAN": 14.75, "r²SCAN": 14.93}, "bulk_modulus_GPa": {"HSE06": 149, "DD-r²SCAN": 156, "r²SCAN": 149}, "elastic_constants_in_HSE06_GPa": {"C11": 226, "C12": 110, "C44": 76}, "band_gap_eV": {"HSE06": 5.69, "DD-r²SCAN": 6.87, "r²SCAN": 4.67}, "gap_under_pressure_meV_per_GPa": {"HSE06": 28.9, "DD-r²SCAN": 29.2, "r²SCAN": 27.2}, "dipole_to_add_per_unit_charge_for_the_conduction_band_in_HSE06_eV": [4.3, 4.3, 4.3, 0.0, 0.0, 0.0]}, "states": [{"charge": 2, "net_spin_μB": 0, "structure_in_HSE06": {"point_group_within_0.1_Å": "1", "in_words": "One H lies between the sites, with 1 O at 0.98 Å. One Ge has 4 O at 1.79 to 1.82 Å, and lies 0.28 Å from a site of Y, which in the perfect crystal has 6 neighbours at a mean 2.28 Å. One O has 1 H at 0.98 Å, 3 Y at 2.27 to 2.32 Å and 1 O at 2.60 Å, and lies 0.57 Å from a site of O, which in the perfect crystal has 4 neighbours at a mean 2.28 Å. The host's other largest moves are O by 0.60 Å and O by 0.58 Å.", "nearest_atoms_Å": ["O 0.41 0.42 0.40", "H 1.02 0.75 1.09", "Ge -1.43 -1.17 -1.49", "O 2.16 0.13 2.30", "O -2.60 -2.15 -2.41", "O -0.57 -2.27 -0.34", "O -0.55 0.07 -2.47", "O -2.53 -0.12 -0.50", "Y 1.17 -1.57 1.18", "Y -1.53 1.58 0.87", "Y 1.16 1.54 -1.49"]}, "Bader_charges_and_volumes_in_HSE06": "H +0.59 e and 1.6 Å³; Ge +2.46 e and 7.8 Å³; O -1.39 e and 14.6 Å³; the perfect host's O -1.49 e and 16.2 Å³; the perfect host's Y +2.23 e and 12.8 Å³", "elastic_dipole_eV": {"HSE06": [-7.9, -4.3, -5.6, 1.8, -0.8, -0.5], "DD-r²SCAN": [-9.0, -5.5, -6.8, 1.9, -0.8, -0.6], "r²SCAN": [-8.2, -4.7, -6.1, 1.8, -0.7, -0.5]}, "relaxation_volume_Å3": {"HSE06": -6.4, "DD-r²SCAN": -7.3, "r²SCAN": -6.8}, "relaxation_volume_with_the_Fermi_level_at_the_conduction_band_Å3": {"HSE06": 2.9, "DD-r²SCAN": 2.1, "r²SCAN": 1.9}, "slopes_of_the_formation_energy": {"meV_per_%_of_biaxial_strain": {"(0 0 1)": {"HSE06": 66, "DD-r²SCAN": 77, "r²SCAN": 68}, "(0 1 0)": {"HSE06": 93, "DD-r²SCAN": 103, "r²SCAN": 95}, "(1 0 0)": {"HSE06": 22, "DD-r²SCAN": 33, "r²SCAN": 26}}, "meV_per_%_of_strain_under_uniaxial_stress": {"[1 1 0]": {"HSE06": 33, "DD-r²SCAN": 38, "r²SCAN": 33}, "[1 -1 0]": {"HSE06": 20, "DD-r²SCAN": 24, "r²SCAN": 21}, "[1 0 -1]": {"HSE06": 27, "DD-r²SCAN": 32, "r²SCAN": 29}, "[1 0 1]": {"HSE06": 47, "DD-r²SCAN": 52, "r²SCAN": 47}, "[0 1 -1]": {"HSE06": 30, "DD-r²SCAN": 36, "r²SCAN": 32}, "[0 1 1]": {"HSE06": -12, "DD-r²SCAN": -9, "r²SCAN": -11}}}}, {"charge": 0, "net_spin_μB": 0, "structure_in_HSE06": {"point_group_within_0.1_Å": "1", "in_words": "One Ge has 3 O at 1.88 to 1.99 Å and 1 H at 2.00 Å, and lies 0.50 Å from a site of Y, which in the perfect crystal has 6 neighbours at a mean 2.28 Å. One H lies between the sites, with 1 O at 0.99 Å. The host's other largest moves are O by 0.36 Å and O by 0.32 Å.", "nearest_atoms_Å": ["Ge 0.50 0.66 0.57", "H -0.50 -0.66 -0.57", "O -1.10 -1.20 -1.13", "O 1.70 1.97 1.19", "O -0.99 1.52 1.53", "O 1.38 -0.74 1.68", "O 2.05 -0.75 -1.45"]}, "Bader_charges_and_volumes_in_HSE06": "Ge +1.36 e and 15.6 Å³; H +0.52 e and 2.0 Å³", "elastic_dipole_eV": {"HSE06": [6.0, 5.7, 9.6, 0.3, -0.4, 1.3], "DD-r²SCAN": [5.7, 5.4, 9.7, 0.2, -0.3, 1.4], "r²SCAN": [5.5, 5.2, 8.9, 0.3, -0.3, 1.3]}, "relaxation_volume_Å3": {"HSE06": 7.6, "DD-r²SCAN": 7.1, "r²SCAN": 7.0}, "slopes_of_the_formation_energy": {"meV_per_%_of_biaxial_strain": {"(0 0 1)": {"HSE06": -23, "DD-r²SCAN": -14, "r²SCAN": -16}, "(0 1 0)": {"HSE06": -100, "DD-r²SCAN": -100, "r²SCAN": -92}, "(1 0 0)": {"HSE06": -94, "DD-r²SCAN": -95, "r²SCAN": -86}}, "meV_per_%_of_strain_under_uniaxial_stress": {"[1 1 0]": {"HSE06": -25, "DD-r²SCAN": -22, "r²SCAN": -22}, "[1 -1 0]": {"HSE06": 7, "DD-r²SCAN": 11, "r²SCAN": 9}, "[1 0 -1]": {"HSE06": -45, "DD-r²SCAN": -44, "r²SCAN": -41}, "[1 0 1]": {"HSE06": -35, "DD-r²SCAN": -36, "r²SCAN": -33}, "[0 1 -1]": {"HSE06": -34, "DD-r²SCAN": -36, "r²SCAN": -32}, "[0 1 1]": {"HSE06": -42, "DD-r²SCAN": -41, "r²SCAN": -38}}}}, {"charge": -2, "net_spin_μB": 0, "structure_in_HSE06": {"point_group_within_0.1_Å": "1", "in_words": "One H lies between the sites, with 1 Ge at 1.77 Å and 3 Y at 2.39 to 2.44 Å. One Ge has 1 H at 1.77 Å and 2 O at 1.96 to 1.97 Å, and lies 0.60 Å from a site of Y, which in the perfect crystal has 6 neighbours at a mean 2.28 Å. The host's other largest moves are O by 0.48 Å, O by 0.36 Å, O by 0.33 Å and O by 0.32 Å.", "nearest_atoms_Å": ["Ge -0.46 0.49 0.57", "H 0.46 -0.49 -0.58", "O 0.68 1.91 -0.16", "O 0.67 -0.42 1.90", "Y -0.60 -1.94 -2.16", "Y 1.98 0.98 -1.80", "Y 1.95 -1.91 0.72", "O -2.07 -1.26 -0.76", "O -2.38 2.11 -0.90", "O -2.39 -0.77 2.53", "O -1.98 2.54 2.35"]}, "Bader_charges_and_volumes_in_HSE06": "H -0.59 e and 7.6 Å³; Ge +1.24 e and 16.7 Å³", "elastic_dipole_eV": {"HSE06": [11.1, 9.2, 10.4, 3.5, -0.7, 0.4], "DD-r²SCAN": [11.5, 9.1, 10.5, 4.1, -0.7, 0.4], "r²SCAN": [10.8, 8.8, 10.0, 3.7, -0.7, 0.4]}, "relaxation_volume_Å3": {"HSE06": 11.0, "DD-r²SCAN": 10.7, "r²SCAN": 10.6}, "relaxation_volume_with_the_Fermi_level_at_the_conduction_band_Å3": {"HSE06": 1.7, "DD-r²SCAN": 1.3, "r²SCAN": 1.9}, "slopes_of_the_formation_energy": {"meV_per_%_of_biaxial_strain": {"(0 0 1)": {"HSE06": -101, "DD-r²SCAN": -101, "r²SCAN": -95}, "(0 1 0)": {"HSE06": -126, "DD-r²SCAN": -129, "r²SCAN": -119}, "(1 0 0)": {"HSE06": -87, "DD-r²SCAN": -82, "r²SCAN": -80}}, "meV_per_%_of_strain_under_uniaxial_stress": {"[1 1 0]": {"HSE06": -45, "DD-r²SCAN": -46, "r²SCAN": -43}, "[1 -1 0]": {"HSE06": -36, "DD-r²SCAN": -36, "r²SCAN": -33}, "[1 0 -1]": {"HSE06": -59, "DD-r²SCAN": -61, "r²SCAN": -57}, "[1 0 1]": {"HSE06": -42, "DD-r²SCAN": -43, "r²SCAN": -39}, "[0 1 -1]": {"HSE06": 7, "DD-r²SCAN": 15, "r²SCAN": 12}, "[0 1 1]": {"HSE06": -77, "DD-r²SCAN": -82, "r²SCAN": -76}}}}], "levels": [{"transition": "(+2/0)", "notes": ["These charges' lowest forms are different centres, on unlike sites. So this level and its shifts hold only if the defect can move from one to the other."], "above_the_valence_band_eV": {"HSE06": 3.29, "DD-r²SCAN": 4.1, "r²SCAN": 2.49}, "growth_of_its_distance_from_the_valence_band_meV_per_GPa": {"HSE06": 44, "DD-r²SCAN": 45, "r²SCAN": 43}, "growth_of_its_distance_from_the_conduction_band_meV_per_GPa": {"HSE06": -15, "DD-r²SCAN": -16, "r²SCAN": -16}}, {"transition": "(0/-2)", "notes": ["These charges' lowest forms are different centres, on unlike sites. So this level and its shifts hold only if the defect can move from one to the other."], "above_the_valence_band_eV": {"HSE06": 4.13, "DD-r²SCAN": 4.83, "r²SCAN": 3.28}, "growth_of_its_distance_from_the_valence_band_meV_per_GPa": {"HSE06": 11, "DD-r²SCAN": 11, "r²SCAN": 11}, "growth_of_its_distance_from_the_conduction_band_meV_per_GPa": {"HSE06": 18, "DD-r²SCAN": 18, "r²SCAN": 16}}], "agreement_of_the_methods": "Each of the defect's volumes and slopes has 3 methods. Of the 36 that aren't close to zero, they agree on every sign, and their range is a median 9% of the largest size. They agree on the order of the charges' volumes.", "series_in_HSE06": {"hydrostatic_pressure": {"volume_change_%": [-1.5, 0.0, 1.5], "pressure_GPa": [2.31, 0.0, -2.16], "band_gap_eV": [5.75, 5.685, 5.621], "charge_+2": {"change_in_formation_energy_meV": [-98, 0, 79], "the_same_at_the_conduction_band_meV": [32, 0, -49], "mean_distance_from_H_to_its_1_nearest_O_Å": [0.982, 0.981, 0.98], "mean_distance_from_Ge_to_its_4_nearest_O_Å": [1.804, 1.805, 1.806]}, "charge_0": {"change_in_formation_energy_meV": [102, 0, -110], "mean_distance_from_Ge_to_its_3_nearest_O_Å": [1.943, 1.945, 1.948], "mean_distance_from_H_to_its_1_nearest_O_Å": [0.992, 0.991, 0.989]}, "charge_-2": {"change_in_formation_energy_meV": [150, 0, -155], "mean_distance_from_H_to_its_1_nearest_Ge_Å": [1.782, 1.774, 1.77], "mean_distance_from_Ge_to_its_1_nearest_H_Å": [1.782, 1.774, 1.77]}, "(+2/0)_between_different_centres_above_the_valence_band_eV": [3.386, 3.286, 3.191], "(0/-2)_between_different_centres_above_the_valence_band_eV": [4.15, 4.127, 4.104]}, "biaxial_strain_on_(0 0 1)_unless_another_is_named": {"strain_%": [-2.0, -1.0, 0.0, 1.0, 2.0], "stress_GPa": [-4.82, -2.34, 0.0, 2.22, 4.31], "volume_change_per_unit_strain": 1.02, "band_gap_eV": [5.732, 5.714, 5.685, 5.617, 5.537], "rise_of_the_valence_top_beyond_its_mean_slope_meV": [33, 13, 0, 23, 56], "charge_+2": {"plane": ["(0 1 0)", "(0 1 0)", null, "(1 0 0)", "(1 0 0)"], "change_in_formation_energy_meV": [-153, -75, 0, 56, 117], "the_same_at_the_conduction_band_meV": [-59, -17, 0, -81, -180], "mean_distance_from_H_to_its_1_nearest_O_Å": [0.988, 0.984, 0.981, 0.982, 0.984], "mean_distance_from_Ge_to_its_4_nearest_O_Å": [1.803, 1.804, 1.805, 1.805, 1.805]}, "charge_0": {"plane": ["(0 0 1)", "(0 0 1)", null, "(0 1 0)", "(0 1 0)"], "change_in_formation_energy_meV": [11, 14, 0, -107, -226], "mean_distance_from_Ge_to_its_3_nearest_O_Å": [1.927, 1.936, 1.945, 1.944, 1.942], "mean_distance_from_H_to_its_1_nearest_O_Å": [0.995, 0.993, 0.991, 0.99, 0.989]}, "charge_-2": {"plane": ["(1 0 0)", "(1 0 0)", null, "(0 1 0)", "(0 1 0)"], "change_in_formation_energy_meV": [101, 57, 0, -177, -383], "mean_distance_from_H_to_its_1_nearest_Ge_Å": [1.772, 1.774, 1.774, 1.77, 1.763], "mean_distance_from_Ge_to_its_1_nearest_H_Å": [1.772, 1.774, 1.774, 1.77, 1.763]}, "(+2/0)_between_different_centres_above_the_valence_band_eV": [3.368, 3.33, 3.286, 3.204, 3.114], "(0/-2)_between_different_centres_above_the_valence_band_eV": [4.172, 4.148, 4.127, 4.092, 4.048]}, "uniaxial_stress_along_[1 1 0]_unless_another_is_named": {"strain_%": [-1.0, 0.0, 1.0], "stress_GPa": [-1.86, 0.0, 1.8], "volume_change_per_unit_strain": 0.41, "band_gap_eV": [5.696, 5.685, 5.658], "rise_of_the_valence_top_beyond_its_mean_slope_meV": [5, 0, 8], "charge_+2": {"direction": ["[1 0 1]", null, "[0 1 1]"], "change_in_formation_energy_meV": [-39, 0, 2], "the_same_at_the_conduction_band_meV": [-17, 0, -53], "mean_distance_from_H_to_its_1_nearest_O_Å": [0.983, 0.981, 0.983], "mean_distance_from_Ge_to_its_4_nearest_O_Å": [1.803, 1.805, 1.805]}, "charge_0": {"direction": ["[1 -1 0]", null, "[1 0 -1]"], "change_in_formation_energy_meV": [-10, 0, -48], "mean_distance_from_Ge_to_its_3_nearest_O_Å": [1.941, 1.945, 1.946], "mean_distance_from_H_to_its_1_nearest_O_Å": [0.991, 0.991, 0.99]}, "charge_-2": {"direction": ["[0 1 -1]", null, "[0 1 1]"], "change_in_formation_energy_meV": [-21, 0, -94], "mean_distance_from_H_to_its_1_nearest_Ge_Å": [1.779, 1.774, 1.78], "mean_distance_from_Ge_to_its_1_nearest_H_Å": [1.779, 1.774, 1.78]}, "(+2/0)_between_different_centres_above_the_valence_band_eV": [3.3, 3.286, 3.261], "(0/-2)_between_different_centres_above_the_valence_band_eV": [4.121, 4.127, 4.104]}}, "run_times": ["HSE06 relaxation and search for lower states of the perfect supercell, in the DFT code (160 atoms): 39 s on one H200.", "HSE06 relaxation and search for lower states, in the DFT code, 3 runs (161 atoms): 40 to 44 s each on one H100.", "HSE06 relaxations and searches for lower states under strain of the perfect supercell, in the DFT code, 6 runs (160 atoms): 62 to 134 s each on one H200.", "HSE06 relaxations and searches for lower states under strain of the perfect supercell, in the DFT code, 3 runs (160 atoms): 72 to 123 s each on one H100.", "HSE06 relaxations and searches for lower states under strain, in the DFT code, 3 runs (161 atoms): 279 to 313 s each on one H100.", "DD-r²SCAN relaxation and search for lower states of the perfect supercell, in the DFT code (160 atoms): 51 s on one H200.", "DD-r²SCAN relaxation and search for lower states, in the DFT code, 3 runs (161 atoms): 59 to 60 s each on one H100.", "r²SCAN relaxation and search for lower states of the perfect supercell, in the DFT code (160 atoms): 117 s on 16 vCPUs (AMD EPYC).", "r²SCAN relaxation and search for lower states, in the DFT code, 3 runs (161 atoms): 364 to 644 s each on 16 vCPUs (Intel Xeon, Intel Xeon Platinum 8488C)."]}